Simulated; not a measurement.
{"formula": "Y3BiO3", "space_group": "C2/m", "property": "effective masses", "method": {"name": "r²SCAN without spin–orbit coupling or phonons, as the bare bands' conductivity masses, averaged over each edge's carriers at 300 K", "program": "The DFT code and BoltzTraP2 26.3.1", "known_error": "In our tests against HSE06 with spin–orbit coupling, r²SCAN's mean masses were 8% off for the electrons of 12 semiconductors and 13% off for the holes of nine, which were mostly too light."}, "notes": ["A carrier's mass is the harmonic mean over directions.", "The distance to the next band is the least at one k-point, among the states within 0.1 eV of the edge.", "Coordinates of k are in the reciprocal axes of the conventional cell."], "caution": "The crystal's structure or ground state is in some doubt; see the notes after the results.", "structure": {"cell": {"a": 13.114, "b": 3.897, "c": 11.737, "beta": 118.43}, "sites": [["Y", "4i", 0.1221, 0, 0.4403], ["Y", "4i", 0.1291, 0, 0.9038], ["Y", "4i", 0.3459, 0, 0.795], ["Bi", "4i", 0.3815, 0, 0.3197], ["O", "4i", 0.0623, 0, 0.1911], ["O", "4i", 0.3108, 0, 0.5922], ["O", "4i", 0.3374, 0, 0.9857]], "relaxed_in": "r²SCAN", "starting_structure": "a guess, made by putting other elements into another crystal's structure, and relaxing or resizing it with learned potentials"}, "values": {"electron_mass_mₑ": 2.0, "electron_masses_by_direction_mₑ": {"at 24° from the normal to the ab plane": 1.3, "along b": 1.9, "at 24° from a": 4.6}, "electron_density_of_states_mass_mₑ": 4.2, "effective_density_of_conduction_states_at_300_K_per_cm3": 2.2e+20, "conduction_bottom_at": "near k = (1, 0.33, 0)", "distance_to_the_next_conduction_band_eV": 0.27, "hole_mass_mₑ": 0.29, "hole_masses_by_direction_mₑ": {"along b": 0.1, "at 19° from the normal to the ab plane": 1.9, "at 19° from a": 9.3}, "hole_density_of_states_mass_mₑ": 1.3, "effective_density_of_valence_states_at_300_K_per_cm3": 3.7e+19, "valence_top_at": "zone-boundary point k = (0, 0, 0.5)", "distance_to_the_next_valence_band_eV": 0.07}, "ground_state": {"method": "r²SCAN", "program": "dft", "energy_above_hull_meV_per_atom": 36, "magnetic_order": "none"}, "notes_on_the_results": {"notes": ["The remaining notes are on the crystal's structure and ground state.", "In r²SCAN, a gap as narrow as this crystal's is often half the real one, or less."]}, "run_times": {"this_property": ["r²SCAN single point with band energies, 6 runs (14 atoms, 108 k-points): from 7 s (bands at 41 k-points) to 24 s (bands at 320 k-points) on 16 vCPUs (AMD EPYC), summing to 89 s.", "r²SCAN single point with band energies (14 atoms, 108 k-points, bands at 1 k-point): 9 s on 4 vCPUs (AMD EPYC).", "BoltzTraP2, band interpolation and Boltzmann transport (14 atoms, 4 bands, 618 irreducible k-points): 34 s on 4 vCPUs (AMD EPYC).", "Together these used 27 vCPU-minutes."]}}